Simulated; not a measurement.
{"material": "amorphous Ge₂₈Ga₇Te₆₅", "family": "chalcogenide glasses", "design": {"Ge": 28, "As": 0, "Sb": 0, "Si": 0, "Ga": 7, "chalcogens": {"Te": 100}}, "nominal_atomic_percent": {"Ge": 28, "Ga": 7, "Te": 65.0}, "method": "One small cell of this glass, which a learned potential quenched from the melt. r²SCAN-D3 in the DFT code relaxed the atoms without spin, in a cell whose volume the potential had set, and HSE06 was run on the result. A gap lies between a cell's highest filled and lowest empty levels at Γ. The gap without tail states leaves about four orbitals per hundred atoms out of each band. The formation energy is from the elements' crystals, with no correction. The quench is many orders of magnitude faster than any real melt's, and the glass has no hydrogen or pores, so a deposited film may be denser or lighter. This composition may crystallise or unmix when it is really melted. In tests r²SCAN-D3 lowered the potential's resting cells by 20 to 75 meV/atom, so the potential's structures are approximate.", "check_against_measurements": "None of these values has been checked against measurements.", "atoms_in_the_cell": {"Ga": 6, "Ge": 22, "Te": 52}, "shows_crystalline_order": false, "formation_energy_ev_per_atom": -0.02, "r2scan_gap_ev": 0.534, "r2scan_gap_without_tail_states_ev": 0.958, "hse06_gap_ev": 0.82, "hse06_gap_without_tail_states_ev": 1.308, "relaxation": {"converged": true, "steps": 20, "energy_change_ev": -3.084, "largest_force_left_ev_per_angstrom": 0.042}, "structure_from_the_learned_potential": {"cubic_cell_side_angstrom": 13.92, "positions_angstrom": {"Ga": [[13.081, 2.133, 13.673], [7.843, 7.177, 13.732], [1.714, 2.988, 11.522], [1.31, 10.992, 3.72], [13.087, 13.634, 11.524], [10.802, 7.673, 2.991]], "Ge": [[5.514, 3.682, 3.593], [1.273, 10.416, 12.081], [11.05, 10.391, 5.071], [2.426, 0.707, 4.511], [4.434, 9.59, 10.322], [4.456, 5.039, 13.869], [9.454, 3.337, 4.451], [8.964, 0.856, 4.529], [4.817, 1.383, 12.48], [10.961, 0.545, 8.085], [2.482, 4.516, 5.702], [5.05, 11.819, 11.657], [7.147, 12.403, 1.688], [3.078, 1.505, 8.304], [2.114, 8.469, 6.179], [11.963, 10.813, 9.894], [8.441, 10.111, 2.584], [10.557, 3.034, 8.326], [4.861, 1.275, 4.015], [1.354, 8.815, 8.565], [10.227, 6.037, 11.042], [3.273, 9.0, 1.0]], "Te": [[8.478, 4.907, 12.573], [1.312, 0.689, 12.827], [9.14, 0.169, 2.03], [2.738, 7.108, 10.099], [11.443, 7.725, 12.634], [3.136, 11.467, 13.688], [2.141, 11.131, 9.657], [7.031, 5.539, 8.907], [11.133, 13.716, 5.581], [11.215, 10.224, 2.325], [3.818, 11.083, 4.63], [11.969, 4.329, 10.149], [11.314, 4.14, 6.095], [12.687, 11.231, 12.584], [4.61, 7.482, 6.864], [0.936, 13.367, 2.738], [7.482, 12.384, 12.83], [12.428, 1.876, 2.262], [4.748, 0.173, 10.06], [1.288, 7.819, 12.39], [6.44, 3.812, 1.179], [0.855, 8.915, 2.222], [2.205, 4.888, 1.26], [13.135, 13.101, 8.923], [5.244, 7.49, 13.22], [11.124, 1.219, 12.224], [4.374, 3.511, 7.206], [11.032, 7.77, 5.562], [4.229, 3.897, 11.447], [0.668, 6.22, 6.453], [8.276, 10.543, 5.162], [8.233, 7.283, 2.451], [0.054, 4.529, 12.91], [9.15, 9.232, 12.796], [6.651, 0.195, 5.604], [9.452, 10.815, 9.062], [5.099, 9.381, 2.928], [2.51, 13.367, 6.786], [12.478, 5.911, 2.187], [7.36, 4.678, 5.158], [7.497, 1.27, 12.569], [0.89, 2.687, 9.096], [10.461, 3.921, 1.943], [8.77, 13.492, 9.086], [5.661, 9.76, 7.972], [8.012, 2.909, 8.966], [9.216, 7.198, 8.921], [3.732, 5.695, 3.665], [13.797, 10.807, 5.899], [12.699, 8.486, 8.921], [0.858, 2.75, 4.789], [4.899, 13.919, 1.749]]}}, "structure_relaxed_by_dft": {"cubic_cell_side_angstrom": 13.92, "positions_angstrom": {"Ga": [[13.185, 1.667, 0.026], [7.662, 7.101, 13.74], [1.604, 2.708, 11.589], [1.514, 10.918, 3.68], [12.838, 13.713, 11.547], [10.795, 7.372, 2.857]], "Ge": [[5.638, 3.807, 3.749], [1.105, 10.649, 12.711], [11.37, 10.046, 4.593], [2.523, 0.925, 4.531], [4.421, 9.905, 10.547], [4.259, 4.706, 0.209], [9.327, 3.242, 4.47], [8.775, 0.844, 4.626], [4.832, 0.867, 12.15], [10.764, 0.723, 8.236], [2.389, 4.492, 5.813], [5.276, 11.907, 12.028], [6.808, 12.574, 1.826], [2.987, 1.445, 8.24], [2.277, 8.668, 6.131], [11.944, 10.967, 9.567], [8.639, 10.19, 2.209], [10.492, 3.266, 8.317], [4.913, 1.416, 3.93], [1.498, 9.226, 8.544], [9.973, 6.113, 10.895], [3.921, 8.959, 1.334]], "Te": [[8.303, 4.886, 12.489], [1.321, 0.303, 12.685], [9.092, 0.114, 2.164], [2.763, 7.507, 10.169], [11.03, 8.002, 12.33], [3.854, 11.331, 0.225], [2.062, 11.327, 10.167], [6.698, 5.542, 8.841], [10.956, 13.886, 5.779], [11.478, 9.8, 1.951], [4.055, 11.334, 4.359], [11.975, 4.727, 9.912], [11.275, 4.118, 5.964], [12.186, 11.256, 12.18], [4.71, 7.863, 7.162], [1.593, 13.502, 2.419], [7.775, 12.453, 13.125], [12.876, 0.474, 2.361], [5.06, 0.504, 9.456], [1.163, 7.929, 12.403], [6.555, 4.006, 1.315], [1.35, 8.84, 2.095], [1.966, 4.592, 1.485], [13.052, 13.394, 8.899], [4.916, 7.242, 13.382], [11.072, 1.423, 12.431], [4.324, 3.39, 7.166], [11.282, 7.588, 5.391], [4.13, 3.568, 11.727], [0.921, 6.377, 6.773], [8.853, 10.772, 4.824], [8.158, 7.405, 2.382], [0.122, 4.158, 13.191], [8.498, 9.142, 12.383], [6.45, 0.143, 5.624], [9.498, 10.807, 8.687], [5.42, 9.099, 3.485], [2.512, 13.332, 6.646], [12.074, 5.255, 2.105], [7.456, 4.821, 5.239], [7.495, 1.23, 12.381], [0.791, 2.617, 9.112], [9.981, 3.485, 1.914], [8.894, 13.35, 9.571], [5.502, 10.291, 8.168], [7.978, 2.973, 8.875], [8.935, 7.034, 8.647], [3.761, 5.636, 3.864], [13.516, 11.352, 5.441], [12.864, 8.675, 8.786], [0.699, 2.742, 4.901], [4.865, 0.614, 1.47]]}}, "run_times": ["a learned potential's quench at 0.5 K/ps in LAMMPS, 4 melts to a run, 4 runs (400 atoms): 5,594 to 6,719 s each on 4 vCPUs (AMD EPYC).", "a learned potential's quench of 6 small cells in LAMMPS (80 atoms): 360 s on 4 vCPUs (AMD EPYC).", "r²SCAN-D3 relaxation, 6 runs (79 to 83 atoms): 107 to 423 s each on 16 vCPUs (AMD EPYC, Intel Xeon).", "r²SCAN-D3 single point, 6 runs (79 to 83 atoms): 11 to 29 s each on 16 vCPUs (AMD EPYC, Intel Xeon).", "HSE06 single point, 6 runs (79 to 83 atoms): 29 to 108 s each on 16 vCPUs (AMD EPYC, Intel Xeon)."]}